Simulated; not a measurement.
{"series": "The slip by 1/3[1 -1 0 0] on (0 0 0 1), in the glide set in wurtzite AlN, by free carriers", "what_changes": "the free carriers", "about": "These values are gathered from the members' own records, and the series may have further members that aren't given here. A pair of members is compared in the methods that have both. The methods disagree on it if two put it in opposite orders, each by more than any stated margin, and it's otherwise too close to tell if one is within that margin. Signs are counted likewise. A percentage is null where the mean size is within the margin. Agreement between methods doesn't show that they're right.", "quantities": [{"quantity": "the highest energy on the straight path, in mJ/m²", "methods_and_checks": [{"for": ["10×10²⁰ free electrons per cm³", "2×10²⁰ free electrons per cm³", "2×10²⁰ free holes per cm³", "10×10²⁰ free holes per cm³"], "about": "r²SCAN relaxed a member in the DFT code, with plane waves and PAW, and any other functional is a single point on that structure, scaled to its own volume but for HSE06 and TASK. The carriers have a uniform background of opposite charge in place of dopants, in the neutral crystal's lattice. The smearing weakens their binding, and a deep level can draw only on the carriers of this short cell. The energy of slip hasn't been checked against measurements. The effect of strain or of carriers hasn't been checked against measurements."}, {"for": ["none"], "about": "r²SCAN relaxed a member in the DFT code, with plane waves and PAW, and any other functional is a single point on that structure, scaled to its own volume but for HSE06 and TASK. The energy of slip hasn't been checked against measurements."}], "members": [{"member": "10×10²⁰ free electrons per cm³", "r2SCAN": 2272.0, "HSE06": 2274.0, "PBEsol": 2164.0, "LDA": 2261.0}, {"member": "2×10²⁰ free electrons per cm³", "r2SCAN": 2449.0, "HSE06": 2462.0, "PBEsol": 2325.0, "LDA": 2442.0}, {"member": "none", "r2SCAN": 2485.0, "HSE06": 2501.0, "PBEsol": 2358.0, "LDA": 2485.0}, {"member": "2×10²⁰ free holes per cm³", "r2SCAN": 2387.0, "HSE06": 2394.0, "PBEsol": 2265.0, "LDA": 2390.0}, {"member": "10×10²⁰ free holes per cm³", "note": "In HSE06 the DFT code warned of excitonic_instability. That is a numerical caution on a cell with little or no gap, and not a finding.", "r2SCAN": 2143.0, "HSE06": 2096.0, "PBEsol": 2036.0, "LDA": 2155.0}], "agreement": {"margin": 5.0, "all methods": {"on_each_member's_sign": {"agree": 5, "disagree": 0}, "on_each_pair's_order": {"agree": 10, "disagree": 0}}, "HSE06 against r2SCAN": {"on_each_member's_sign": {"agree": 5, "disagree": 0}, "on_each_pair's_order": {"agree": 10, "disagree": 0}, "mean_difference": -1.8, "mean_absolute_difference_as_percent_of_the_mean_size": 0.7, "mean_absolute_difference_in_changes_between_members_as_percent_of_their_mean_size": 15.9}, "PBEsol against r2SCAN": {"on_each_member's_sign": {"agree": 5, "disagree": 0}, "on_each_pair's_order": {"agree": 10, "disagree": 0}, "mean_difference": -118.0, "mean_absolute_difference_as_percent_of_the_mean_size": 5.0, "mean_absolute_difference_in_changes_between_members_as_percent_of_their_mean_size": 6.5}, "LDA against r2SCAN": {"on_each_member's_sign": {"agree": 5, "disagree": 0}, "on_each_pair's_order": {"agree": 10, "disagree": 0}, "mean_difference": -0.6, "mean_absolute_difference_as_percent_of_the_mean_size": 0.3, "mean_absolute_difference_in_changes_between_members_as_percent_of_their_mean_size": 6.5}}}]}